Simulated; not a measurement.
{"material": "F-43m GaAs(110) on R-3 CaSnF₆(01-12)", "family": "junctions of semiconductors and insulators", "design": {"substrate": "CaSnF6", "film": "GaAs", "fit": 1}, "method": "One abrupt interface between two stoichiometric slabs in vacuum, at 0 K, with the film strained to the substrate. Indices are on the axes of each space group's standard setting. Each crystal was relaxed beforehand in r²SCAN+rVV10 in VASP. The learned potential PET-MAD ranked its faces and endings, and with D3 chose the arrangement, and but for magnetic metals and some other magnets set the film's thinning and inner displacements and each slab's far face, which DFT holds as they are. r²SCAN+rVV10 in our DFT code (PAW, 480 eV, dipole correction) relaxed up to 6 Å on each side of the interface, and the same atoms of each slab alone, for up to three pairs of endings. The values are those of the pair with the highest work of separation less the cost of its two cuts, which is the potential's less what the bare slabs gain in DFT. Band edges are those of the unstrained bulk crystals in HSE06, plus any spin–orbit shift from r²SCAN in VASP, lined up by the atoms' potentials in each slab's middle, and followed to the interface along any field there.", "check_against_measurements": {"summary": "The valence offsets were compared with published measurements on 103 pairs, whatever face was measured, and the conduction offsets on 40, many of them derived from measured gaps. They were 0.91 and 0.93 eV off (root mean square). Half of the valence offsets were within 0.38 eV, but 19 missed by over 1 eV, and the worst by 3.9 eV. Sorted afterwards, those with a face that is said to be made neutral by a partly filled plane, or with a warning of a field, did no better than predicting no change, and those with a gap of over 6 eV were about 1.2 eV off. The work and the dipole are unchecked. About a fifth of the library was added after this comparison: most of its magnets, ordered alloys and semimetals, every crystal of over 24 atoms, and those with Pr, Nd or a noble gas.", "properties": {"valence offset": {"bar": "missed, with a mean error in a change of 0.92 eV, against a bar of 0.35 and 1.76 for predicting no change", "least_change_taken_as_resolved": "0.95 eV"}, "conduction offset": {"bar": "missed, with a mean error in a change of 0.70 eV, against a bar of 0.35 and 1.42 for predicting no change", "least_change_taken_as_resolved": "0.95 eV"}}}, "known_limit": "Our DFT code often warns that a k-mesh, which is shifted off Γ, lacks the crystal's symmetry. For 107 bulk crystals with that warning, the HSE06 gaps were within 0.1 eV of VASP's. Its effect on the slabs is untested.", "warnings": ["Nothing tests how far the two crystals would react in time, or whether this interface could be grown. Other faces, endings or oxygen contents can give very different values."], "caution": "Some of these results are doubtful; see the notes after them.", "substrate": {"formula": "CaSnF6", "space_group": "R-3", "lattice_lengths_A": [5.176, 5.176, 15.222], "face": "(01-12)", "cells_in_the_ending": 1, "outer_planes_before_relaxing": "F, F₂ at 1.2 Å, CaSn at 1.8 Å, F₂ at 2.4 Å (the cut goes through a plane of F₂, and leaves it partly filled, with F)", "on_the_relaxed_bare_face": "each element's outermost atom lies at a depth of 0.0 Å for F, 1.6 Å for Sn and 1.6 Å for Ca", "hse06_gap_eV": 7.97, "r2scan_rvv10_gap_without_spin_orbit_coupling_eV": 6.47, "spin_orbit_coupling_included": true, "bare_ionisation_energy_eV": 11.12, "bare_electron_affinity_eV": 3.15}, "film": {"formula": "GaAs", "space_group": "F-43m", "lattice_lengths_A": [5.65, 5.65, 5.65], "face": "(110)", "cells_in_the_ending": 1, "outer_planes_before_relaxing": "GaAs, GaAs at 2.0 Å", "on_the_relaxed_bare_face": "each element's outermost atom lies at a depth of 0.0 Å for As and 0.7 Å for Ga", "note": "The lattice lengths are the unstrained crystal's, and the bare levels the strained film's.", "hse06_gap_eV": 1.31, "r2scan_rvv10_gap_without_spin_orbit_coupling_eV": 1.02, "spin_orbit_coupling_included": true, "bare_ionisation_energy_eV": 5.19, "bare_electron_affinity_eV": 3.88}, "fit": "4 cells of GaAs(110) on 3 of CaSnF₆(01-12), with [001] along [01-1-1], in 91.4 Å² and 216 atoms; the film is strained by +4.2% and −2.8% in the plane and −0.9% along its normal", "values": {"valence_offset_eV": 6.53, "conduction_offset_eV": -0.13, "work_of_separation_J_per_m2": 0.49, "shortest_distance_across_A": 2.1, "interface_dipole_eV": 0.6, "alignment": "between types I and II, as the two conduction edges are nearly level"}, "standard_errors": {}, "definitions": {"valence_offset_eV": "The film's valence edge less the substrate's.", "conduction_offset_eV": "The film's conduction edge less the substrate's.", "work_of_separation_J_per_m2": "The energy to part the interface into two relaxed slabs, with the film still strained.", "shortest_distance_across_A": "The shortest distance between an atom of the substrate and one of the film.", "interface_dipole_eV": "How far joining raises the film's levels against the substrate's, from where a common vacuum level puts them."}, "search": ["the learned potential PET-MAD, with D3's dispersion, relaxed 32 placings, and has a work of separation of 0.56 J/m² for this one", "CaSnF₆ ends, before relaxing and in one cell of its face, in F, F₂ at 1.2 Å, CaSn at 1.8 Å, F₂ at 2.4 Å (the cut goes through a plane of F₂, and leaves it partly filled, with F)", "GaAs ends, before relaxing and in one cell of its face, in GaAs, GaAs at 2.0 Å"], "other_endings": [], "bonding": "shortest distance across 2.10 Å (Ga–F, the film's atom first); contacts within 1.17 times their covalent radii and 0.7 Å of both atoms' shortest: As–Ca 3.3 per nm² at 3.09–3.27 Å", "structure": {"cell_A": [[0.0, 5.889, 0.0], [-15.529, 0.0, 0.0], [0.0, 0.0, 56.0]], "symbols": "F F F Ca Sn F F F F F F Ca Sn F F F F F F Ca Sn F F F F F F Ca Sn F F F F F F Ca Sn F F F F F F Ca Sn F F F F F F Ca Sn F F F F F F Ca Sn F F F F F F Ca Sn F F F F F F Ca Sn F F F F F F Ca Sn F F F F F F Ca Sn F F F F F F Ca Sn F F F F F F Ca Sn F F F F F F Ca Sn F F F Ga As Ga As Ga As Ga As Ga As Ga As Ga As Ga As Ga As Ga As Ga As Ga As Ga As Ga As Ga As Ga As Ga As Ga As Ga As Ga As Ga As Ga As Ga As Ga As Ga As Ga As Ga As Ga As Ga As Ga As Ga As Ga As Ga As Ga As Ga As Ga As Ga As Ga As Ga As Ga As Ga As Ga As Ga As Ga As Ga As Ga As Ga As Ga As", "substrate_atoms": 120, "positions_from_the_learned_potential_A": [[-6.84, 5.85, 6.76], [-8.59, 3.86, 7.88], [-9.32, 0.7, 7.94], [-10.29, 2.58, 8.57], [-7.7, 5.56, 8.45], [-6.17, 4.45, 9.07], [-6.91, 1.38, 9.11], [-8.47, 5.27, 10.26], [-9.54, 2.3, 10.62], [-5.98, 0.3, 11.8], [-6.76, 3.02, 11.81], [-7.76, 4.95, 12.39], [-10.35, 2.01, 12.39], [-8.76, 1.0, 12.98], [-9.55, 3.71, 12.99], [-5.97, 1.7, 14.18], [-6.97, 4.59, 14.47], [-8.57, 2.58, 15.66], [-9.36, 5.29, 15.67], [-10.35, 1.34, 16.26], [-7.76, 4.28, 16.26], [-6.17, 3.27, 16.85], [-6.96, 0.1, 16.85], [-8.56, 3.98, 18.04], [-9.56, 0.97, 18.33], [-5.98, 4.85, 19.52], [-6.77, 1.68, 19.53], [-7.76, 3.61, 20.12], [-10.35, 0.67, 20.12], [-8.78, 5.53, 20.76], [-9.54, 2.35, 20.77], [-5.9, 0.37, 21.96], [-7.09, 3.15, 22.26], [-8.63, 1.25, 23.65], [-9.37, 4.1, 23.56], [-10.49, 0.1, 24.02], [-7.82, 2.99, 24.08], [-6.23, 1.97, 24.7], [-6.85, 4.62, 24.55], [-8.71, 2.9, 25.88], [-1.66, 5.85, 6.76], [-3.41, 3.86, 7.88], [-4.14, 0.7, 7.94], [-5.11, 2.58, 8.57], [-2.53, 5.56, 8.45], [-0.99, 4.45, 9.07], [-1.74, 1.38, 9.11], [-3.29, 5.27, 10.26], [-4.36, 2.3, 10.62], [-0.8, 0.3, 11.8], [-1.59, 3.02, 11.81], [-2.59, 4.95, 12.39], [-5.18, 2.01, 12.39], [-3.58, 1.0, 12.98], [-4.38, 3.71, 12.99], [-0.79, 1.7, 14.18], [-1.79, 4.59, 14.47], [-3.39, 2.58, 15.66], [-4.18, 5.29, 15.67], [-5.18, 1.34, 16.26], [-2.59, 4.28, 16.26], [-0.99, 3.27, 16.85], [-1.79, 0.1, 16.85], [-3.38, 3.98, 18.04], [-4.38, 0.97, 18.33], [-0.8, 4.85, 19.52], [-1.6, 1.68, 19.53], [-2.59, 3.61, 20.12], [-5.18, 0.67, 20.12], [-3.6, 5.53, 20.76], [-4.36, 2.35, 20.78], [-0.79, 0.39, 21.93], [-1.87, 3.27, 22.22], [-3.32, 1.34, 23.79], [-4.09, 3.98, 23.87], [-5.15, 0.08, 24.04], [-2.37, 3.04, 24.08], [-0.71, 2.02, 24.4], [-1.61, 4.8, 24.49], [-2.52, 2.9, 26.07], [-12.02, 5.85, 6.76], [-13.77, 3.86, 7.88], [-14.5, 0.7, 7.94], [-15.46, 2.58, 8.57], [-12.88, 5.56, 8.45], [-11.34, 4.45, 9.07], [-12.09, 1.38, 9.11], [-13.64, 5.27, 10.26], [-14.72, 2.3, 10.62], [-11.15, 0.3, 11.8], [-11.94, 3.02, 11.81], [-12.94, 4.95, 12.39], [-15.53, 2.01, 12.39], [-13.93, 1.0, 12.98], [-14.73, 3.71, 12.99], [-11.15, 1.7, 14.18], [-12.15, 4.59, 14.47], [-13.74, 2.58, 15.66], [-14.54, 5.29, 15.67], [-15.53, 1.34, 16.26], [-12.94, 4.28, 16.26], [-11.35, 3.27, 16.85], [-12.14, 0.1, 16.85], [-13.73, 3.98, 18.04], [-14.74, 0.97, 18.33], [-11.15, 4.85, 19.52], [-11.95, 1.68, 19.53], [-12.94, 3.61, 20.12], [-15.53, 0.67, 20.12], [-13.97, 5.53, 20.79], [-14.7, 2.34, 20.79], [-11.14, 0.4, 21.93], [-12.07, 3.32, 22.16], [-13.53, 1.23, 23.47], [-14.56, 3.88, 23.35], [-15.35, 0.03, 23.89], [-12.89, 3.03, 23.91], [-11.2, 2.2, 24.51], [-12.35, 4.83, 24.45], [-13.57, 2.83, 25.78], [-7.52, 4.47, 48.56], [-5.58, 3.24, 49.24], [-5.57, 1.95, 47.12], [-7.52, 0.46, 47.03], [-7.51, 4.86, 45.05], [-5.57, 3.37, 45.08], [-5.57, 1.93, 43.09], [-7.52, 0.44, 43.09], [-7.51, 4.87, 41.11], [-5.57, 3.39, 41.11], [-5.57, 1.93, 39.13], [-7.52, 0.44, 39.13], [-7.51, 4.87, 37.15], [-5.57, 3.39, 37.15], [-5.57, 1.93, 35.17], [-7.52, 0.44, 35.17], [-7.51, 4.87, 33.19], [-5.57, 3.39, 33.19], [-5.56, 1.9, 31.25], [-7.52, 0.44, 31.25], [-7.53, 4.89, 29.26], [-5.59, 3.39, 29.31], [-5.6, 1.5, 27.81], [-7.52, 0.26, 27.2], [-11.4, 4.47, 48.56], [-9.46, 3.24, 49.24], [-9.46, 1.95, 47.12], [-11.4, 0.46, 47.03], [-11.4, 4.86, 45.05], [-9.46, 3.37, 45.08], [-9.46, 1.93, 43.09], [-11.4, 0.44, 43.09], [-11.4, 4.87, 41.11], [-9.46, 3.39, 41.11], [-9.46, 1.93, 39.13], [-11.4, 0.44, 39.13], [-11.4, 4.87, 37.15], [-9.46, 3.39, 37.15], [-9.46, 1.93, 35.17], [-11.4, 0.44, 35.17], [-11.4, 4.87, 33.19], [-9.46, 3.39, 33.19], [-9.48, 1.92, 31.22], [-11.41, 0.43, 31.19], [-11.39, 4.94, 29.11], [-9.46, 3.44, 29.3], [-9.33, 1.76, 27.58], [-11.3, 0.44, 27.09], [-15.29, 4.47, 48.56], [-13.35, 3.24, 49.24], [-13.34, 1.95, 47.12], [-15.28, 0.46, 47.03], [-15.28, 4.86, 45.05], [-13.34, 3.37, 45.08], [-13.34, 1.93, 43.09], [-15.28, 0.44, 43.09], [-15.28, 4.87, 41.11], [-13.34, 3.39, 41.11], [-13.34, 1.93, 39.13], [-15.28, 0.44, 39.13], [-15.28, 4.87, 37.15], [-13.34, 3.39, 37.15], [-13.34, 1.93, 35.17], [-15.28, 0.44, 35.17], [-15.28, 4.87, 33.19], [-13.34, 3.39, 33.19], [-13.34, 1.95, 31.18], [-15.27, 0.41, 31.17], [-15.29, 4.88, 29.1], [-13.33, 3.43, 29.21], [-13.35, 1.7, 27.48], [-15.3, 0.34, 27.06], [-3.64, 4.47, 48.56], [-1.7, 3.24, 49.24], [-1.69, 1.95, 47.12], [-3.63, 0.46, 47.03], [-3.63, 4.86, 45.05], [-1.69, 3.37, 45.08], [-1.69, 1.93, 43.09], [-3.63, 0.44, 43.09], [-3.63, 4.87, 41.11], [-1.69, 3.39, 41.11], [-1.69, 1.93, 39.13], [-3.63, 0.44, 39.13], [-3.63, 4.87, 37.15], [-1.69, 3.39, 37.15], [-1.69, 1.93, 35.17], [-3.63, 0.44, 35.17], [-3.63, 4.87, 33.19], [-1.69, 3.39, 33.19], [-1.68, 1.91, 31.22], [-3.62, 0.41, 31.2], [-3.63, 4.82, 29.18], [-1.69, 3.36, 29.25], [-1.8, 1.64, 27.52], [-3.72, 0.23, 27.12]], "relaxed_positions_A": [[-6.84, 5.85, 6.76], [-8.59, 3.86, 7.88], [-9.32, 0.7, 7.94], [-10.29, 2.58, 8.57], [-7.7, 5.56, 8.45], [-6.17, 4.45, 9.07], [-6.91, 1.38, 9.11], [-8.47, 5.27, 10.26], [-9.54, 2.3, 10.62], [-5.98, 0.3, 11.8], [-6.76, 3.02, 11.81], [-7.76, 4.95, 12.39], [-10.35, 2.01, 12.39], [-8.76, 1.0, 12.98], [-9.55, 3.71, 12.99], [-5.97, 1.7, 14.18], [-6.97, 4.59, 14.47], [-8.57, 2.58, 15.66], [-9.36, 5.29, 15.67], [-10.35, 1.34, 16.26], [-7.76, 4.28, 16.26], [-6.17, 3.27, 16.85], [-6.96, 0.1, 16.85], [-8.56, 3.98, 18.04], [-9.56, 0.97, 18.33], [-5.98, 4.85, 19.52], [-6.77, 1.68, 19.53], [-7.76, 3.61, 20.12], [-10.35, 0.67, 20.12], [-8.75, 5.56, 20.68], [-9.55, 2.37, 20.7], [-5.84, 0.36, 21.96], [-7.1, 3.16, 22.22], [-8.63, 1.29, 23.56], [-9.35, 4.14, 23.47], [-10.43, 0.11, 24.08], [-7.83, 3.02, 24.05], [-6.22, 2.02, 24.65], [-6.86, 4.67, 24.46], [-8.73, 2.93, 25.81], [-1.66, 5.85, 6.76], [-3.41, 3.86, 7.88], [-4.14, 0.7, 7.94], [-5.11, 2.58, 8.57], [-2.53, 5.56, 8.45], [-0.99, 4.45, 9.07], [-1.74, 1.38, 9.11], [-3.29, 5.27, 10.26], [-4.36, 2.3, 10.62], [-0.8, 0.3, 11.8], [-1.59, 3.02, 11.81], [-2.59, 4.95, 12.39], [-5.18, 2.01, 12.39], [-3.58, 1.0, 12.98], [-4.38, 3.71, 12.99], [-0.79, 1.7, 14.18], [-1.79, 4.59, 14.47], [-3.39, 2.58, 15.66], [-4.18, 5.29, 15.67], [-5.18, 1.34, 16.26], [-2.59, 4.28, 16.26], [-0.99, 3.27, 16.85], [-1.79, 0.1, 16.85], [-3.38, 3.98, 18.04], [-4.38, 0.97, 18.33], [-0.8, 4.85, 19.52], [-1.6, 1.68, 19.53], [-2.59, 3.61, 20.12], [-5.18, 0.67, 20.12], [-3.57, 5.56, 20.68], [-4.38, 2.37, 20.71], [-0.73, 0.37, 21.92], [-1.89, 3.27, 22.18], [-3.34, 1.38, 23.7], [-4.09, 4.02, 23.78], [-5.12, 0.11, 24.12], [-2.39, 3.06, 24.06], [-0.72, 2.05, 24.33], [-1.61, 4.83, 24.41], [-2.57, 2.91, 26.02], [-12.02, 5.85, 6.76], [-13.77, 3.86, 7.88], [-14.5, 0.7, 7.94], [-15.46, 2.58, 8.57], [-12.88, 5.56, 8.45], [-11.34, 4.45, 9.07], [-12.09, 1.38, 9.11], [-13.64, 5.27, 10.26], [-14.72, 2.3, 10.62], [-11.15, 0.3, 11.8], [-11.94, 3.02, 11.81], [-12.94, 4.95, 12.39], [-15.53, 2.01, 12.39], [-13.93, 1.0, 12.98], [-14.73, 3.71, 12.99], [-11.15, 1.7, 14.18], [-12.15, 4.59, 14.47], [-13.74, 2.58, 15.66], [-14.54, 5.29, 15.67], [-15.53, 1.34, 16.26], [-12.94, 4.28, 16.26], [-11.35, 3.27, 16.85], [-12.14, 0.1, 16.85], [-13.73, 3.98, 18.04], [-14.74, 0.97, 18.33], [-11.15, 4.85, 19.52], [-11.95, 1.68, 19.53], [-12.94, 3.61, 20.12], [-15.53, 0.67, 20.12], [-13.93, 5.55, 20.7], [-14.72, 2.36, 20.72], [-11.09, 0.39, 21.93], [-12.09, 3.31, 22.13], [-13.56, 1.28, 23.39], [-14.54, 3.94, 23.28], [-15.32, 0.05, 23.96], [-12.89, 3.05, 23.9], [-11.21, 2.21, 24.45], [-12.33, 4.87, 24.37], [-13.6, 2.85, 25.74], [-7.56, 4.45, 48.52], [-5.62, 3.22, 49.2], [-5.61, 1.93, 47.08], [-7.55, 0.44, 46.99], [-7.55, 4.85, 45.01], [-5.61, 3.35, 45.04], [-5.61, 1.91, 43.05], [-7.55, 0.43, 43.05], [-7.55, 4.86, 41.07], [-5.61, 3.37, 41.07], [-5.61, 1.91, 39.09], [-7.55, 0.43, 39.09], [-7.55, 4.86, 37.11], [-5.61, 3.37, 37.11], [-5.61, 1.91, 35.13], [-7.55, 0.43, 35.13], [-7.55, 4.86, 33.15], [-5.61, 3.37, 33.15], [-5.6, 1.88, 31.22], [-7.55, 0.43, 31.2], [-7.56, 4.88, 29.21], [-5.63, 3.37, 29.25], [-5.64, 1.5, 27.74], [-7.56, 0.24, 27.13], [-11.44, 4.45, 48.52], [-9.5, 3.22, 49.2], [-9.49, 1.93, 47.08], [-11.44, 0.44, 46.99], [-11.43, 4.85, 45.01], [-9.49, 3.35, 45.04], [-9.49, 1.91, 43.05], [-11.43, 0.43, 43.05], [-11.43, 4.86, 41.07], [-9.49, 3.37, 41.07], [-9.49, 1.91, 39.09], [-11.43, 0.43, 39.09], [-11.43, 4.86, 37.11], [-9.49, 3.37, 37.11], [-9.49, 1.91, 35.13], [-11.43, 0.43, 35.13], [-11.43, 4.86, 33.15], [-9.49, 3.37, 33.15], [-9.51, 1.91, 31.2], [-11.45, 0.42, 31.16], [-11.42, 4.93, 29.1], [-9.5, 3.43, 29.26], [-9.39, 1.72, 27.58], [-11.36, 0.42, 27.06], [-15.32, 4.45, 48.52], [-13.38, 3.22, 49.2], [-13.38, 1.93, 47.08], [-15.32, 0.44, 46.99], [-15.31, 4.85, 45.01], [-13.37, 3.35, 45.04], [-13.37, 1.91, 43.05], [-15.32, 0.43, 43.05], [-15.32, 4.86, 41.07], [-13.37, 3.37, 41.07], [-13.37, 1.91, 39.09], [-15.32, 0.43, 39.09], [-15.32, 4.86, 37.11], [-13.37, 3.37, 37.11], [-13.37, 1.91, 35.13], [-15.32, 0.43, 35.13], [-15.32, 4.86, 33.15], [-13.37, 3.37, 33.15], [-13.38, 1.93, 31.16], [-15.31, 0.41, 31.14], [-15.33, 4.87, 29.09], [-13.36, 3.42, 29.18], [-13.38, 1.7, 27.47], [-15.33, 0.34, 27.04], [-3.68, 4.45, 48.52], [-1.74, 3.22, 49.2], [-1.73, 1.93, 47.08], [-3.67, 0.44, 46.99], [-3.67, 4.85, 45.01], [-1.73, 3.35, 45.04], [-1.73, 1.91, 43.05], [-3.67, 0.43, 43.05], [-3.67, 4.86, 41.07], [-1.73, 3.37, 41.07], [-1.73, 1.91, 39.09], [-3.67, 0.43, 39.09], [-3.67, 4.86, 37.11], [-1.73, 3.37, 37.11], [-1.73, 1.91, 35.13], [-3.67, 0.43, 35.13], [-3.67, 4.86, 33.15], [-1.73, 3.37, 33.15], [-1.72, 1.9, 31.19], [-3.66, 0.4, 31.15], [-3.67, 4.81, 29.16], [-1.73, 3.36, 29.21], [-1.83, 1.62, 27.51], [-3.74, 0.21, 27.07]], "largest_force_eV_per_A": 0.069}, "notes_on_the_results": {"warnings": ["CaSnF₆'s bare levels, and so the dipole, are those of its partly filled plane, and may be far from a real surface's. So may the line-up, where the crystals hardly bond.", "Alone, the slab of CaSnF₆ has rearranged, moving an atom of F by 1.5 Å. Its bare levels are that slab's, and the work is measured against it."]}, "run_times": ["structure search with the learned potential PET-MAD and D3 (216 atoms): 642 s on 16 vCPUs (AMD EPYC).", "r²SCAN+rVV10 potentials and edges of a bulk crystal in our DFT code, 2 runs (2 to 8 atoms): 6 to 9 s each on 16 vCPUs (AMD EPYC, Intel Xeon).", "HSE06 band edges of a bulk crystal in our DFT code, 2 runs (2 to 8 atoms): 7 to 11 s each on 16 vCPUs (AMD EPYC, Intel Xeon).", "r²SCAN+rVV10 relaxation of a slab in our DFT code, 3 runs (96 to 216 atoms): 74 to 1,370 s each on 16 vCPUs (AMD EPYC).", "r²SCAN+rVV10 single point of a slab in our DFT code, 3 runs (96 to 216 atoms): 58 to 294 s each on 16 vCPUs (AMD EPYC)."]}